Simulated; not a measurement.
{"material": "amorphous Si₅₇Sc₂₃Y₂₀ oxynitride with 29% N", "family": "silicate, aluminate and oxynitride glasses", "design": {"Al": 0, "Mg": 0, "Sr": 0, "La": 0, "Y": 20, "Sc": 23, "Ta": 0, "Ti": 0, "nitrogen": 29}, "nominal_atomic_percent": {"Si": 22.27, "Sc": 8.99, "Y": 7.82, "O": 43.25, "N": 17.67}, "method": "One small cell of this glass, which a learned potential quenched from the melt. r²SCAN in the DFT code relaxed the atoms without spin, in a cell whose volume the potential had set, and HSE06 was run on the result. A gap lies between a cell's highest filled and lowest empty levels at Γ, so tail and defect states count. The formation energy is from the elements' crystals and O₂ and N₂ molecules, with no correction. The quench is many orders of magnitude faster than any real melt's, and the glass has no hydrogen or pores, so a deposited film may be denser or lighter. This composition may crystallise, unmix or lose nitrogen when it is really melted.", "check_against_measurements": "None of these values has been checked against measurements.", "atoms_in_the_cell": {"N": 14, "O": 36, "Sc": 8, "Si": 18, "Y": 6}, "shows_crystalline_order": false, "formation_energy_ev_per_atom": -2.711, "r2scan_gap_ev": 3.564, "hse06_gap_ev": 4.606, "relaxation": {"converged": true, "steps": 11, "energy_change_ev": -0.143, "largest_force_left_ev_per_angstrom": 0.04}, "structure_from_the_learned_potential": {"cubic_cell_side_angstrom": 10.116, "positions_angstrom": {"N": [[6.475, 5.013, 0.073], [3.668, 9.231, 6.881], [4.554, 3.235, 1.252], [6.207, 1.481, 6.27], [7.44, 1.639, 4.042], [3.777, 5.982, 0.436], [6.133, 9.081, 4.988], [9.596, 3.285, 9.268], [5.471, 10.114, 8.572], [5.353, 0.733, 2.449], [7.299, 2.765, 1.37], [1.444, 4.724, 7.78], [2.301, 3.524, 10.001], [2.71, 8.751, 4.301]], "O": [[5.263, 6.732, 8.481], [7.985, 7.201, 4.057], [8.565, 10.042, 5.736], [1.989, 7.082, 6.488], [7.571, 8.141, 8.247], [2.504, 1.759, 6.19], [3.04, 0.757, 1.496], [2.88, 1.137, 8.771], [2.739, 4.704, 2.475], [9.847, 7.781, 9.201], [3.301, 8.819, 9.613], [0.46, 5.439, 0.265], [4.475, 3.963, 7.204], [9.244, 4.895, 2.848], [5.948, 7.756, 0.687], [1.042, 9.627, 6.17], [6.218, 6.639, 5.998], [9.5, 7.283, 6.56], [7.921, 1.101, 8.474], [0.325, 4.897, 5.487], [5.72, 3.768, 4.515], [2.013, 8.134, 1.73], [7.979, 0.187, 1.926], [2.779, 4.93, 5.185], [5.275, 6.778, 3.539], [8.491, 5.587, 8.152], [0.243, 9.468, 3.345], [0.383, 1.868, 4.739], [6.004, 2.701, 8.952], [8.664, 7.003, 1.52], [0.054, 1.816, 7.282], [0.414, 7.084, 3.623], [7.719, 3.684, 6.184], [10.113, 0.572, 9.748], [0.555, 2.317, 2.05], [3.401, 2.29, 3.601]], "Sc": [[4.304, 4.969, 3.891], [5.734, 8.296, 7.295], [9.495, 8.49, 5.112], [9.465, 4.109, 7.074], [9.517, 1.122, 3.076], [3.023, 3.028, 7.839], [1.593, 1.566, 0.432], [8.567, 4.609, 0.81]], "Si": [[8.882, 7.187, 8.023], [0.989, 1.19, 6.076], [1.681, 5.479, 6.254], [6.913, 1.403, 2.337], [6.056, 3.38, 0.409], [7.111, 0.327, 5.234], [6.781, 2.803, 5.197], [2.411, 8.578, 5.978], [0.915, 4.268, 9.368], [9.081, 6.498, 2.978], [3.771, 9.909, 8.481], [4.088, 1.835, 2.189], [1.461, 8.378, 3.209], [6.343, 1.327, 8.073], [3.318, 4.444, 0.955], [9.411, 1.65, 8.783], [5.376, 6.362, 10.094], [6.355, 7.42, 4.568]], "Y": [[6.242, 4.976, 7.566], [4.106, 0.613, 4.966], [1.783, 7.226, 9.866], [1.145, 3.785, 3.66], [8.056, 8.733, 0.3], [4.216, 8.837, 1.618]]}}, "structure_relaxed_by_dft": {"cubic_cell_side_angstrom": 10.116, "positions_angstrom": {"N": [[6.461, 5.034, 0.053], [3.689, 9.243, 6.872], [4.547, 3.261, 1.256], [6.234, 1.451, 6.291], [7.441, 1.635, 4.061], [3.76, 5.968, 0.387], [6.13, 9.076, 4.995], [9.588, 3.278, 9.25], [5.45, 0.015, 8.618], [5.323, 0.777, 2.492], [7.278, 2.779, 1.397], [1.422, 4.747, 7.785], [2.262, 3.511, 10.013], [2.747, 8.734, 4.279]], "O": [[5.243, 6.74, 8.464], [8.024, 7.213, 4.066], [8.6, 10.01, 5.687], [1.977, 7.095, 6.458], [7.567, 8.141, 8.286], [2.504, 1.748, 6.168], [3.029, 0.795, 1.467], [2.851, 1.141, 8.765], [2.718, 4.732, 2.461], [9.865, 7.786, 9.184], [3.288, 8.821, 9.587], [0.421, 5.433, 0.265], [4.46, 3.886, 7.247], [9.224, 4.905, 2.817], [5.925, 7.775, 0.677], [1.064, 9.611, 6.149], [6.274, 6.667, 6.04], [9.473, 7.264, 6.58], [7.926, 1.069, 8.458], [0.351, 4.897, 5.479], [5.694, 3.722, 4.536], [2.052, 8.138, 1.716], [7.966, 0.207, 1.935], [2.812, 4.941, 5.19], [5.332, 6.7, 3.582], [8.481, 5.594, 8.174], [0.289, 9.47, 3.317], [0.364, 1.859, 4.755], [6.051, 2.722, 8.959], [8.666, 7.048, 1.514], [0.093, 1.788, 7.304], [0.44, 7.075, 3.599], [7.714, 3.677, 6.212], [10.068, 0.567, 9.773], [0.518, 2.295, 2.066], [3.331, 2.316, 3.573]], "Sc": [[4.31, 4.942, 3.865], [5.746, 8.285, 7.31], [9.556, 8.448, 5.142], [9.446, 4.17, 7.072], [9.527, 1.093, 3.115], [2.959, 3.018, 7.834], [1.563, 1.564, 0.419], [8.568, 4.582, 0.803]], "Si": [[8.87, 7.19, 8.045], [0.993, 1.171, 6.078], [1.697, 5.482, 6.249], [6.902, 1.411, 2.359], [6.053, 3.404, 0.415], [7.128, 0.304, 5.241], [6.781, 2.788, 5.224], [2.45, 8.582, 5.957], [0.893, 4.27, 9.371], [9.09, 6.51, 2.958], [3.756, 9.934, 8.471], [4.062, 1.87, 2.18], [1.488, 8.369, 3.191], [6.34, 1.326, 8.108], [3.297, 4.441, 0.937], [9.405, 1.638, 8.772], [5.358, 6.382, 10.081], [6.39, 7.404, 4.589]], "Y": [[6.214, 4.953, 7.597], [4.137, 0.649, 4.939], [1.791, 7.208, 9.861], [1.184, 3.747, 3.655], [8.078, 8.778, 0.289], [4.227, 8.91, 1.548]]}}, "run_times": ["a learned potential's quench at 7 K/ps in LAMMPS, 4 melts to a run, 4 runs (399 to 402 atoms): 3,826 to 3,979 s each on 4 vCPUs (AMD EPYC).", "a learned potential's quench of 6 small cells in LAMMPS (79 atoms): 297 s on 4 vCPUs (AMD EPYC).", "r²SCAN relaxation, 6 runs (79 to 82 atoms): 45 to 120 s each on 16 vCPUs (Intel Xeon).", "r²SCAN single point, 6 runs (79 to 82 atoms): 9 to 14 s each on 16 vCPUs (AMD EPYC, Intel Xeon).", "HSE06 single point, 6 runs (79 to 82 atoms): 20 to 33 s each on 16 vCPUs (Intel Xeon)."]}